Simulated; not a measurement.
{"reaction": "Rh(Me-amd)(CO)2 + H → Rh(CH3NC(CH3)NCH2)(CO)2 + H2", "what": "Abstraction in the gas: H takes H from C.", "abbreviations": {"Me-amd": "N,N'-dimethylacetamidinate, C4H9N2"}, "about": "One reaction of two uncharged molecules in the gas. The first is a precursor for atomic layer or chemical vapour deposition, a fragment of one or the product of its earlier exchanges, and the other a co-reactant, etchant, by-product or radical that it may meet. Such reactions run where doses overlap, and are only analogues of those on a surface. The reaction was listed by rule, so the same pair may react faster in another way, and its molecules may never have been made. Each is taken as a monomer, though some, such as BH3 and many of Al's, dimerise. Formulas show which atoms are joined, and no multiple bonds.", "method": {"program": "PySCF 2.15.1, in Gaussian basis sets with density fitting. Elements beyond Kr have scalar-relativistic core potentials, and lighter ones no relativity.", "search": "The learned potential OrbMol-v2 searched each molecule's shapes, conformers and spins. It sought the path from random guesses with the bonds half made, and by drawing the free molecules together, and followed each saddle down on both sides. Isomers of one complex are taken to interconvert freely.", "structures": "The lowest few forms of each molecule and the lowest path's saddles were relaxed in ωB97X-D3(BJ), in def2-TZVP with def2-SVP on C and H. So were that path's intermediates, and the reactants' complex and the deepest one where the potential binds them by over 34 kJ/mol, in one whole spin. That functional also gave the harmonic vibrations (by finite differences), the dipoles, the Mayer bond orders and the Hirshfeld charges, whose free atoms are spherical, spin-restricted Hartree–Fock ones.", "energies": "Single points on those structures in def2-TZVPD, with no counterpoise correction. ωB97M-V is the main method, and each molecule has the spin that is lowest in it. Open shells are unrestricted, and so is a singlet saddle, pair's complex or molecule with a partly filled d shell, where ωB97X-D3(BJ) finds that lower. Those states were tested for stability only in that functional, from which the others start. The d⁰ molecules of Cr, Ru and Os were tested too, unless a doubt says otherwise, but are taken as open shells only where all four functionals prefer that by 8 kJ/mol or more, since exact exchange favours it. Other singlet molecules are restricted and untested. r²SCAN has no exact exchange, and usually puts barriers too low. Spin–orbit coupling is left out, but for the levels of free O, OH and halogen atoms, which are from separate first-order PBE0 runs in our DFT code.", "thermal_terms": "Ideal gases at 1 bar, of rigid rotors with unscaled harmonic vibrations, each in one conformer. The entropy of modes under about 100 cm⁻¹ is damped by Grimme's formula. All the methods share these terms.", "rates": "Transition-state theory from the free reactants over each saddle, with Eckart's tunnelling. That is in series with their meeting, as hard spheres 5 Å across, and with the products' parting, by detailed balance with such a meeting (or for a single product, with its falling apart at kT/h). They're forward rates, in the limit of high pressure, with any complex in a steady state. An error of 10 kJ/mol changes one eightfold at 300 °C. The shared entropies' error can be tenfold too, and isn't in the spread."}, "known_errors": ["Against measurements on small molecules, ωB97M-V missed three of our five marks. Its reaction enthalpies are off by 7 kJ/mol on average (8%) in 27 cases with no transition metal, which passed, and by 20 (24%) in 14 with one, which missed. Its 16 rates of abstraction are off threefold on average, which passed. Its 12 other rates are off twentyfold, and their changes between like cases by 106%, which missed. The worst are its only two of transition metals: Ti(NMe2)4 with NH3 is ten million times too slow, for no known reason, and Fe(CO)4 with H2, which changes spin, 20,000 times too fast. Its 20 activation energies are off by 7 kJ/mol (42%), which missed. In that order CCSD(T), which lacks that Ti case, is off by 6%, 16%, elevenfold, eightfold and 21%. Four more cases have no calculated rate. Nearly all the rates are of silanes and germanes, and none is of Mo, W, Ru, Rh or Ir, nor of an exchange between centres, a silylation, an addition to an oxo or a transfer of O.", "In 47 random cases with a rate, most of them small, a separate search from other random starts gave one over ten times higher in 1 (2%), by 300,000 times, and over ten times lower in 2.", "DFT refines only the potential's lowest saddle for a stage, unless that fails. "], "molecules": {"Rh(Me-amd)(CO)2": {"spin": "singlet", "reacting_bonds": ["C–H 1.10 Å, order 0.96"], "charges_e": ["Rh +0.22", "C -0.07"], "dipole_D": 3.68, "symmetry_number": 1}, "H": {"spin": "doublet", "dipole_D": 0.0, "symmetry_number": 1}, "Rh(CH3NC(CH3)NCH2)(CO)2": {"spin": "doublet", "charges_e": ["Rh +0.19"], "dipole_D": 3.38, "symmetry_number": 1}, "H2": {"spin": "singlet", "reacting_bonds": ["H–H 0.76 Å, order 1.00"], "dipole_D": 0.0, "symmetry_number": 2}}, "reaction_enthalpy_at_298_K_kJ_mol": {"ωB97M-V": -74.2, "PW6B95-D3(BJ)": -81.7, "PBE0-D3(BJ)": -71.6, "r²SCAN-D4": -89.8, "range": "18.2 kJ/mol, 23% of their mean size", "signs": "agree"}, "of_which_zero_point_kJ_mol": -6.1, "reaction_entropy_at_298_K_J_mol_K": 9.6, "ωB97M-V_reaction_free_energy_at_1_bar_kJ_mol": {"100 °C": -78.1, "200 °C": -79.7, "300 °C": -81.4, "400 °C": -83.3}, "paths": [{"whole_spin": "doublet", "tries": 208, "path": "The lowest found. A lower one may exist.", "stages": [{"saddle_between": "the reactants' complex and the products' complex, by descents on the potential, whose saddle is like this one", "imaginary_mode_cm-1": "1252i", "enthalpy_over_the_free_reactants_at_298_K_kJ_mol": {"ωB97M-V": 12.0, "PW6B95-D3(BJ)": 0.0, "PBE0-D3(BJ)": -3.5, "r²SCAN-D4": -19.2, "range": "31.2 kJ/mol, 360% of their mean size", "signs": "differ"}, "of_which_zero_point_kJ_mol": -5.8, "entropy_at_298_K_J_mol_K": -93.8, "parting": ["C–H 1.26 Å, order 0.62"], "forming": ["H–H 1.07 Å, order 0.34"], "charge_on_the_first_reactants_atoms_e": 0.06, "spin_on_them": 0.48, "structure_Å": "Rh 0.00 0.00 0.00; C 2.15 -0.17 2.43; H 2.93 -0.63 1.82; H 2.59 0.46 3.22; H 1.66 -1.14 3.07; N 1.16 0.46 1.65; C 0.16 1.18 2.19; C 0.10 1.55 3.64; H 1.03 2.05 3.94; H 0.00 0.64 4.25; H -0.75 2.21 3.86; N -0.74 1.46 1.27; C -2.01 2.09 1.55; H -2.69 1.44 2.13; H -1.89 3.04 2.10; H -2.51 2.33 0.60; C -1.33 -0.11 -1.30; O -2.18 -0.15 -2.07; C 1.01 -1.34 -0.82; O 1.65 -2.16 -1.29; H 1.18 -1.93 3.61"}], "lowest_complexes_found": [{"what": "the reactants' complex", "enthalpy_over_the_free_reactants_at_298_K_kJ_mol": {"ωB97M-V": -108.2, "PW6B95-D3(BJ)": -103.7, "PBE0-D3(BJ)": -107.3, "r²SCAN-D4": -122.6, "range": "18.9 kJ/mol, 17% of their mean size", "signs": "agree"}, "entropy_at_298_K_J_mol_K": -99.1, "parting": ["C–H 1.11 Å, order 0.95"], "forming": ["H–H 3.34 Å, order 0.00"], "other_bonds_between_the_two": ["Rh–H 1.63 Å, order 0.86"], "charge_on_the_first_reactants_atoms_e": 0.12, "spin_on_them": 0.81}]}], "rates": {"°C": [100, 200, 300, 400], "log10_rate_constant_cm3_per_molecule_and_s": {"ωB97M-V": [-12.6, -12.2, -11.9, -11.6], "PW6B95-D3(BJ)": [-11.1, -11.0, -10.9, -10.8], "PBE0-D3(BJ)": [-10.9, -10.8, -10.7, -10.6], "r²SCAN-D4": [-8.9, -9.1, -9.3, -9.4], "range": [3.7, 3.1, 2.6, 2.2]}, "ωB97M-V_log10_chance_per_collision": [-3.9, -3.6, -3.3, -3.1], "ωB97M-V_limited_at_300_°C_by": "a saddle", "ωB97M-V_tunnelling_factor_at_the_highest_saddle": [2.5, 1.8, 1.5, 1.3]}, "run_times": ["search over shapes, conformers and spins, with the learned potential OrbMol-v2, 3 runs (2 to 20 atoms): 12 to 130 s each on 4 vCPUs (AMD EPYC, Intel Xeon).", "ωB97X-D3(BJ) relaxations and vibrations, and single points in four functionals, in PySCF (20 atoms): 1,319 s on 16 vCPUs (AMD EPYC).", "ωB97X-D3(BJ) relaxations and vibrations, and single points in four functionals, in PySCF, 2 runs (1 to 2 atoms): 3 to 8 s each on 4 vCPUs (AMD EPYC).", "ωB97X-D3(BJ) relaxations and vibrations, and single points in four functionals, in PySCF (19 atoms): 4,941 s on 8 vCPUs (AMD EPYC).", "search for a reaction's path, with the learned potential OrbMol-v2, 2 runs (21 atoms): 604 to 954 s each on 16 vCPUs (AMD EPYC).", "ωB97X-D3(BJ) saddle search and vibrations, and single points in four functionals, in PySCF (21 atoms): 1,939 s on 16 vCPUs (AMD EPYC).", "ωB97X-D3(BJ) relaxation of a complex, its vibrations, and single points in four functionals, in PySCF (21 atoms): 2,803 s on 16 vCPUs (AMD EPYC)."]}